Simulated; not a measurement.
{"material": "P-4m2 InGaP₂(100) [zincblende (110)] on P6₃cm GdInO₃(11-20)", "family": "junctions of semiconductors and insulators", "design": {"substrate": "GdInO3", "film": "InGaP2", "fit": 1}, "method": "One abrupt interface between two stoichiometric slabs in vacuum, at 0 K, with the film strained to the substrate. Indices are on the axes of each space group's standard setting. Each crystal was relaxed beforehand in r²SCAN+rVV10 in VASP. The learned potential PET-MAD ranked its faces and endings, and with D3 chose the arrangement, and but for magnetic metals and some other magnets set the film's thinning and inner displacements and each slab's far face, which DFT holds as they are. r²SCAN+rVV10 in our DFT code (PAW, 480 eV, dipole correction) relaxed up to 6 Å on each side of the interface, and the same atoms of each slab alone, for up to three pairs of endings. The values are those of the pair with the highest work of separation less the cost of its two cuts, which is the potential's less what the bare slabs gain in DFT. Band edges are those of the unstrained bulk crystals in HSE06, plus any spin–orbit shift from r²SCAN in VASP, lined up by the atoms' potentials in each slab's middle, and followed to the interface along any field there.", "check_against_measurements": {"summary": "The valence offsets were compared with published measurements on 103 pairs, whatever face was measured, and the conduction offsets on 40, many of them derived from measured gaps. They were 0.91 and 0.93 eV off (root mean square). Half of the valence offsets were within 0.38 eV, but 19 missed by over 1 eV, and the worst by 3.9 eV. Sorted afterwards, those with a face that is said to be made neutral by a partly filled plane, or with a warning of a field, did no better than predicting no change, and those with a gap of over 6 eV were about 1.2 eV off. The work and the dipole are unchecked. About a fifth of the library was added after this comparison: most of its magnets, ordered alloys and semimetals, every crystal of over 24 atoms, and those with Pr, Nd or a noble gas.", "properties": {"valence offset": {"bar": "missed, with a mean error in a change of 0.92 eV, against a bar of 0.35 and 1.76 for predicting no change", "least_change_taken_as_resolved": "0.95 eV"}, "conduction offset": {"bar": "missed, with a mean error in a change of 0.70 eV, against a bar of 0.35 and 1.42 for predicting no change", "least_change_taken_as_resolved": "0.95 eV"}}}, "known_limit": "Where our DFT code holds a lanthanide's 4f shell in the core, it uses pslibrary's PAW files with an added f projector. That projector was set by agreement with VASP, so a repeat in VASP isn't wholly independent.", "warnings": ["Under this face, InGaP₂'s ordered cell has planes with unlike shares of In and Ga, where a random alloy's are alike. So its bare levels and the values belong to this ordering and ending, and needn't be the alloy's.", "The 4f electrons of Gd are held in the core, as for a trivalent atom, by pslibrary's PAW files with an added f projector that was set by agreement with VASP.", "Only those faces of GdInO₃ that have small cells were tried, so it may have one of lower energy.", "InGaP₂ is a small ordered cell, which stands for a crystal whose mixed atoms are usually disordered. Its gap and band edges may differ from a random one's by a few tenths of an eV.", "Nothing tests how far the two crystals would react in time, or whether this interface could be grown. Other faces, endings or oxygen contents can give very different values."], "substrate": {"formula": "GdInO3", "space_group": "P6_3cm", "lattice_lengths_A": [6.323, 6.323, 12.297], "face": "(11-20)", "cells_in_the_ending": 1, "outer_planes_before_relaxing": "In₃O₅, O at 0.4 Å, Gd₆O₆ at 1.2 Å, In₃O₅ at 2.3 Å", "on_the_relaxed_bare_face": "each element's outermost atom lies at a depth of 0.0 Å for O, 0.3 Å for In and 1.2 Å for Gd", "hse06_gap_eV": 3.54, "r2scan_rvv10_gap_without_spin_orbit_coupling_eV": 2.57, "spin_orbit_coupling_included": true, "bare_ionisation_energy_eV": 6.81, "bare_electron_affinity_eV": 3.27}, "film": {"formula": "InGaP2", "space_group": "P-4m2", "lattice_lengths_A": [3.985, 3.985, 5.709], "face": "(100)", "cells_in_the_ending": 1, "outer_planes_before_relaxing": "GaP, InP at 2.0 Å", "on_the_relaxed_bare_face": "each element's outermost atom lies at a depth of 0.0 Å for P, 0.7 Å for Ga and 2.2 Å for In", "note": "The lattice lengths are the unstrained crystal's, and the bare levels the strained film's.", "hse06_gap_eV": 1.78, "r2scan_rvv10_gap_without_spin_orbit_coupling_eV": 1.39, "spin_orbit_coupling_included": true, "bare_ionisation_energy_eV": 5.76, "bare_electron_affinity_eV": 3.98}, "fit": "6 cells of InGaP₂(100) on 1 of GdInO₃(11-20), with [001] along [1-100], in 134.7 Å² and 324 atoms; the film is strained by +2.9% and −4.1% in the plane and +1.3% along its normal", "values": {"valence_offset_eV": 1.92, "conduction_offset_eV": 0.16, "work_of_separation_J_per_m2": 1.05, "shortest_distance_across_A": 1.9, "interface_dipole_eV": 0.87, "alignment": "staggered (type II), with the lower conduction edge in GdInO₃ and the higher valence edge in InGaP₂"}, "standard_errors": {}, "definitions": {"valence_offset_eV": "The film's valence edge less the substrate's.", "conduction_offset_eV": "The film's conduction edge less the substrate's.", "work_of_separation_J_per_m2": "The energy to part the interface into two relaxed slabs, with the film still strained.", "shortest_distance_across_A": "The shortest distance between an atom of the substrate and one of the film.", "interface_dipole_eV": "How far joining raises the film's levels against the substrate's, from where a common vacuum level puts them."}, "search": ["the learned potential PET-MAD, with D3's dispersion, relaxed 32 placings of 2 pairs of endings, and has a work of separation of 1.09 J/m² for this one", "GdInO₃ ends, before relaxing and in one cell of its face, in In₃O₅, O at 0.4 Å, Gd₆O₆ at 1.2 Å, In₃O₅ at 2.3 Å", "InGaP₂ ends, before relaxing and in one cell of its face, in GaP, InP at 2.0 Å", "InGaP₂'s indices are on its ordered cell's axes, and its (100) is the (110) face of its parent zincblende", "the potential has no spin, and was given Y in place of Gd"], "other_endings": ["in the same DFT with InGaP₂ ending in InP, GaP at 2.0 Å, which ranks 0.06 J/m² behind: valence offset +2.18 eV, conduction offset +0.42 eV, dipole +0.72 eV and work of separation 0.99 J/m², with a bare ionisation energy of 5.36 eV for InGaP₂ and In–O nearest across (its joined cell's furthest atom, of O, moved 0.67 Å)"], "bonding": "shortest distance across 1.90 Å (Ga–O, the film's atom first); contacts within 1.17 times their covalent radii and 0.7 Å of both atoms' shortest: Ga–O 3.0 per nm² at 1.90–1.91 Å, P–In 2.2 per nm² at 2.47–2.71 Å, P–Gd 3.0 per nm² at 3.00–3.31 Å", "structure": {"cell_A": [[10.952, 0.0, 0.0], [0.0, 12.297, 0.0], [0.0, 0.0, 56.0]], "symbols": "O O O In In In O O O Gd Gd Gd Gd Gd Gd O O O O O O O O O In In In O O O O O O In In In O O O Gd Gd Gd Gd Gd Gd O O O O O O O O O In In In O O O O O O In In In O O O Gd Gd Gd Gd Gd Gd O O O O O O O O O In In In O O O O O O In In In O O O Gd Gd Gd Gd Gd Gd O O O O O O O O O In In In O O O O O O In In In O O O Gd Gd Gd Gd Gd Gd O O O O O O O O O In In In O O O O O O In In In O O O Gd Gd Gd Gd Gd Gd O O O O O O O O O In In In O O O In P Ga P In P Ga P In P Ga P In P Ga P In P Ga P In P Ga P In P Ga P In P Ga P In P Ga P In P Ga P In P Ga P In P Ga P In P Ga P In P Ga P In P Ga P In P Ga P In P Ga P In P Ga P In P Ga P In P Ga P In P Ga P In P Ga P In P Ga P In P Ga P In P Ga P In P Ga P In P Ga P In P Ga P In P Ga P In P Ga P In P Ga P In P Ga P In P Ga P In P Ga P In P Ga P In P Ga P", "substrate_atoms": 180, "positions_from_the_learned_potential_A": [[0.0, 7.53, 6.92], [7.44, 11.44, 7.06], [3.52, 11.44, 7.06], [7.31, 9.43, 7.18], [3.65, 9.43, 7.18], [0.0, 9.55, 7.17], [7.19, 7.41, 7.1], [3.77, 7.41, 7.1], [0.0, 11.55, 7.21], [5.48, 12.14, 8.21], [5.48, 6.19, 8.14], [1.87, 0.41, 8.17], [9.17, 6.72, 8.17], [9.09, 0.41, 8.17], [1.79, 6.72, 8.17], [5.48, 3.89, 8.14], [5.48, 9.77, 8.21], [1.84, 2.77, 8.1], [9.14, 9.14, 8.2], [9.12, 2.77, 8.1], [1.82, 9.14, 8.2], [0.0, 5.42, 8.87], [3.88, 1.17, 9.02], [7.08, 1.17, 9.02], [0.0, 3.27, 8.97], [3.65, 3.32, 8.98], [7.31, 3.32, 8.98], [3.41, 5.46, 9.15], [7.54, 5.46, 9.15], [0.0, 1.11, 9.29], [5.48, 7.32, 10.02], [2.02, 11.57, 10.11], [8.94, 11.57, 10.11], [1.83, 9.49, 10.26], [9.12, 9.49, 10.26], [5.48, 9.43, 10.27], [1.65, 7.37, 10.29], [9.31, 7.37, 10.29], [5.48, 11.51, 10.39], [0.0, 0.02, 11.21], [0.0, 6.08, 11.2], [7.3, 0.5, 11.21], [3.64, 6.53, 11.21], [3.66, 0.5, 11.21], [7.32, 6.53, 11.21], [0.0, 3.68, 11.15], [0.0, 9.89, 11.21], [7.3, 3.0, 11.16], [3.65, 9.08, 11.22], [3.65, 3.0, 11.16], [7.31, 9.08, 11.22], [5.48, 5.39, 12.05], [9.28, 1.22, 12.15], [1.67, 1.22, 12.15], [5.48, 3.31, 12.23], [9.13, 3.31, 12.23], [1.83, 3.31, 12.23], [8.97, 5.39, 12.33], [1.98, 5.39, 12.33], [5.48, 1.22, 12.41], [10.95, 7.36, 13.11], [7.46, 11.54, 13.2], [3.49, 11.54, 13.2], [7.3, 9.46, 13.29], [3.65, 9.46, 13.29], [10.95, 9.46, 13.29], [7.15, 7.36, 13.38], [3.8, 7.36, 13.38], [10.95, 11.54, 13.47], [5.48, 12.27, 14.34], [5.48, 6.13, 14.34], [1.83, 0.43, 14.34], [9.13, 6.58, 14.34], [9.13, 0.43, 14.34], [1.83, 6.58, 14.34], [5.48, 3.69, 14.34], [5.48, 9.84, 14.34], [1.83, 2.97, 14.34], [9.13, 9.12, 14.34], [9.13, 2.97, 14.34], [1.83, 9.12, 14.34], [10.95, 5.39, 15.21], [3.8, 1.22, 15.31], [7.15, 1.22, 15.31], [10.95, 3.31, 15.39], [3.65, 3.31, 15.4], [7.3, 3.31, 15.4], [3.49, 5.39, 15.49], [7.46, 5.39, 15.49], [10.95, 1.22, 15.57], [5.48, 7.36, 16.27], [1.98, 11.54, 16.36], [8.97, 11.54, 16.36], [1.83, 9.46, 16.45], [9.13, 9.46, 16.45], [5.48, 9.46, 16.45], [1.67, 7.36, 16.54], [9.28, 7.36, 16.54], [5.48, 11.54, 16.63], [10.95, 12.27, 17.5], [10.95, 6.13, 17.5], [7.3, 0.43, 17.5], [3.65, 6.58, 17.5], [3.65, 0.43, 17.5], [7.3, 6.58, 17.5], [10.95, 3.69, 17.5], [10.95, 9.84, 17.5], [7.3, 2.97, 17.5], [3.65, 9.12, 17.5], [3.65, 2.97, 17.5], [7.3, 9.12, 17.5], [5.48, 5.39, 18.37], [9.28, 1.22, 18.47], [1.67, 1.22, 18.47], [5.48, 3.31, 18.56], [9.13, 3.31, 18.56], [1.83, 3.31, 18.56], [8.97, 5.39, 18.65], [1.98, 5.39, 18.65], [5.48, 1.22, 18.73], [10.95, 7.36, 19.43], [7.46, 11.54, 19.52], [3.49, 11.54, 19.52], [7.3, 9.46, 19.61], [3.65, 9.46, 19.61], [10.95, 9.46, 19.61], [7.15, 7.36, 19.7], [3.8, 7.36, 19.7], [10.93, 11.54, 19.75], [5.46, 12.25, 20.61], [5.47, 6.15, 20.65], [1.82, 0.41, 20.6], [9.14, 6.6, 20.61], [9.11, 0.42, 20.6], [1.83, 6.63, 20.59], [5.49, 3.73, 20.64], [5.47, 9.83, 20.69], [1.84, 2.96, 20.65], [9.13, 9.15, 20.66], [9.08, 2.95, 20.65], [1.83, 9.14, 20.64], [10.94, 5.36, 21.44], [3.81, 1.22, 21.52], [7.12, 1.19, 21.59], [10.94, 3.27, 21.61], [3.66, 3.35, 21.66], [7.27, 3.31, 21.67], [3.5, 5.44, 21.72], [7.51, 5.39, 21.88], [10.92, 1.16, 21.79], [5.51, 7.19, 22.68], [2.04, 11.55, 22.57], [8.9, 11.65, 22.7], [1.82, 9.47, 22.81], [9.18, 9.51, 22.78], [5.45, 9.43, 22.81], [1.58, 7.37, 22.74], [9.34, 7.35, 22.81], [5.48, 11.6, 22.97], [0.07, 12.27, 23.66], [0.05, 6.02, 23.59], [7.26, 0.36, 23.67], [3.52, 6.63, 23.68], [3.6, 0.52, 23.62], [7.42, 6.79, 23.69], [10.81, 3.62, 23.67], [0.0, 10.0, 23.69], [7.17, 2.83, 23.74], [3.65, 8.99, 23.69], [3.87, 2.94, 23.69], [7.32, 9.05, 23.57], [4.88, 5.33, 25.29], [9.37, 1.18, 24.99], [1.65, 1.29, 24.31], [5.48, 3.29, 25.07], [9.05, 3.27, 24.66], [1.86, 3.27, 24.65], [9.13, 5.39, 24.97], [1.94, 5.27, 24.37], [4.99, 1.22, 25.44], [5.98, 11.47, 48.55], [10.15, 1.22, 49.08], [9.11, 1.22, 46.94], [7.86, 11.47, 46.91], [6.36, 11.47, 44.86], [10.35, 1.22, 44.89], [9.11, 1.22, 42.86], [7.87, 11.47, 42.86], [6.37, 11.48, 40.85], [10.37, 1.23, 40.84], [9.11, 1.22, 38.83], [7.87, 11.47, 38.83], [6.37, 11.48, 36.81], [10.37, 1.23, 36.81], [9.11, 1.22, 34.79], [7.87, 11.47, 34.79], [6.37, 11.48, 32.78], [10.37, 1.23, 32.78], [9.15, 1.2, 30.74], [7.9, 11.46, 30.76], [6.4, 11.45, 28.73], [10.34, 1.22, 28.65], [8.83, 1.05, 26.82], [7.61, 11.36, 26.5], [0.5, 11.47, 48.55], [4.67, 1.22, 49.08], [3.63, 1.22, 46.94], [2.38, 11.47, 46.91], [0.88, 11.47, 44.86], [4.88, 1.22, 44.89], [3.64, 1.22, 42.86], [2.4, 11.47, 42.86], [0.89, 11.48, 40.85], [4.9, 1.23, 40.84], [3.64, 1.22, 38.83], [2.4, 11.47, 38.83], [0.89, 11.48, 36.81], [4.9, 1.23, 36.81], [3.64, 1.22, 34.79], [2.4, 11.47, 34.79], [0.89, 11.48, 32.78], [4.9, 1.23, 32.78], [3.58, 1.2, 30.81], [2.31, 11.48, 30.71], [0.96, 11.53, 28.52], [4.96, 1.17, 28.93], [3.81, 1.07, 26.9], [2.43, 11.44, 26.43], [5.98, 3.27, 48.55], [10.15, 5.32, 49.08], [9.11, 5.32, 46.94], [7.86, 3.27, 46.91], [6.36, 3.27, 44.86], [10.35, 5.32, 44.89], [9.11, 5.32, 42.86], [7.87, 3.27, 42.86], [6.37, 3.28, 40.85], [10.37, 5.33, 40.84], [9.11, 5.32, 38.83], [7.87, 3.27, 38.83], [6.37, 3.28, 36.81], [10.37, 5.33, 36.81], [9.11, 5.32, 34.79], [7.87, 3.27, 34.79], [6.37, 3.28, 32.78], [10.37, 5.33, 32.78], [9.15, 5.35, 30.73], [7.95, 3.28, 30.81], [6.28, 3.29, 28.96], [10.32, 5.34, 28.64], [8.73, 5.5, 26.84], [7.58, 3.29, 26.82], [0.5, 3.27, 48.55], [4.67, 5.32, 49.08], [3.63, 5.32, 46.94], [2.38, 3.27, 46.91], [0.88, 3.27, 44.86], [4.88, 5.32, 44.89], [3.64, 5.32, 42.86], [2.4, 3.27, 42.86], [0.89, 3.28, 40.85], [4.9, 5.33, 40.84], [3.64, 5.32, 38.83], [2.4, 3.27, 38.83], [0.89, 3.28, 36.81], [4.9, 5.33, 36.81], [3.64, 5.32, 34.79], [2.4, 3.27, 34.79], [0.89, 3.28, 32.78], [4.9, 5.33, 32.78], [3.58, 5.35, 30.8], [2.34, 3.28, 30.74], [0.86, 3.29, 28.66], [4.92, 5.38, 28.88], [3.75, 5.45, 26.81], [2.69, 3.25, 26.97], [5.98, 7.37, 48.55], [10.15, 9.42, 49.08], [9.11, 9.42, 46.94], [7.86, 7.37, 46.91], [6.36, 7.37, 44.86], [10.35, 9.42, 44.89], [9.11, 9.42, 42.86], [7.87, 7.37, 42.86], [6.37, 7.38, 40.85], [10.37, 9.43, 40.84], [9.11, 9.42, 38.83], [7.87, 7.37, 38.83], [6.37, 7.38, 36.81], [10.37, 9.43, 36.81], [9.11, 9.42, 34.79], [7.87, 7.37, 34.79], [6.37, 7.38, 32.78], [10.37, 9.43, 32.78], [9.16, 9.43, 30.77], [7.91, 7.4, 30.77], [6.34, 7.41, 28.8], [10.44, 9.44, 28.74], [8.75, 9.44, 27.14], [7.57, 7.52, 26.61], [0.5, 7.37, 48.55], [4.67, 9.42, 49.08], [3.63, 9.42, 46.94], [2.38, 7.37, 46.91], [0.88, 7.37, 44.86], [4.88, 9.42, 44.89], [3.64, 9.42, 42.86], [2.4, 7.37, 42.86], [0.89, 7.38, 40.85], [4.9, 9.43, 40.84], [3.64, 9.42, 38.83], [2.4, 7.37, 38.83], [0.89, 7.38, 36.81], [4.9, 9.43, 36.81], [3.64, 9.42, 34.79], [2.4, 7.37, 34.79], [0.89, 7.38, 32.78], [4.9, 9.43, 32.78], [3.57, 9.44, 30.82], [2.32, 7.38, 30.71], [0.93, 7.33, 28.55], [4.88, 9.45, 28.87], [3.35, 9.43, 27.12], [2.39, 7.42, 26.48]], "relaxed_positions_A": [[0.0, 7.53, 6.92], [7.44, 11.44, 7.06], [3.52, 11.44, 7.06], [7.31, 9.43, 7.18], [3.65, 9.43, 7.18], [0.0, 9.55, 7.17], [7.19, 7.41, 7.1], [3.77, 7.41, 7.1], [0.0, 11.55, 7.21], [5.48, 12.14, 8.21], [5.48, 6.19, 8.14], [1.87, 0.41, 8.17], [9.17, 6.72, 8.17], [9.09, 0.41, 8.17], [1.79, 6.72, 8.17], [5.48, 3.89, 8.14], [5.48, 9.77, 8.21], [1.84, 2.77, 8.1], [9.14, 9.14, 8.2], [9.12, 2.77, 8.1], [1.82, 9.14, 8.2], [0.0, 5.42, 8.87], [3.88, 1.17, 9.02], [7.08, 1.17, 9.02], [0.0, 3.27, 8.97], [3.65, 3.32, 8.98], [7.31, 3.32, 8.98], [3.41, 5.46, 9.15], [7.54, 5.46, 9.15], [0.0, 1.11, 9.29], [5.48, 7.32, 10.02], [2.02, 11.57, 10.11], [8.94, 11.57, 10.11], [1.83, 9.49, 10.26], [9.12, 9.49, 10.26], [5.48, 9.43, 10.27], [1.65, 7.37, 10.29], [9.31, 7.37, 10.29], [5.48, 11.51, 10.39], [0.0, 0.02, 11.21], [0.0, 6.08, 11.2], [7.3, 0.5, 11.21], [3.64, 6.53, 11.21], [3.66, 0.5, 11.21], [7.32, 6.53, 11.21], [0.0, 3.68, 11.15], [0.0, 9.89, 11.21], [7.3, 3.0, 11.16], [3.65, 9.08, 11.22], [3.65, 3.0, 11.16], [7.31, 9.08, 11.22], [5.48, 5.39, 12.05], [9.28, 1.22, 12.15], [1.67, 1.22, 12.15], [5.48, 3.31, 12.23], [9.13, 3.31, 12.23], [1.83, 3.31, 12.23], [8.97, 5.39, 12.33], [1.98, 5.39, 12.33], [5.48, 1.22, 12.41], [10.95, 7.36, 13.11], [7.46, 11.54, 13.2], [3.49, 11.54, 13.2], [7.3, 9.46, 13.29], [3.65, 9.46, 13.29], [10.95, 9.46, 13.29], [7.15, 7.36, 13.38], [3.8, 7.36, 13.38], [10.95, 11.54, 13.47], [5.48, 12.27, 14.34], [5.48, 6.13, 14.34], [1.83, 0.43, 14.34], [9.13, 6.58, 14.34], [9.13, 0.43, 14.34], [1.83, 6.58, 14.34], [5.48, 3.69, 14.34], [5.48, 9.84, 14.34], [1.83, 2.97, 14.34], [9.13, 9.12, 14.34], [9.13, 2.97, 14.34], [1.83, 9.12, 14.34], [10.95, 5.39, 15.21], [3.8, 1.22, 15.31], [7.15, 1.22, 15.31], [10.95, 3.31, 15.39], [3.65, 3.31, 15.4], [7.3, 3.31, 15.4], [3.49, 5.39, 15.49], [7.46, 5.39, 15.49], [10.95, 1.22, 15.57], [5.48, 7.36, 16.27], [1.98, 11.54, 16.36], [8.97, 11.54, 16.36], [1.83, 9.46, 16.45], [9.13, 9.46, 16.45], [5.48, 9.46, 16.45], [1.67, 7.36, 16.54], [9.28, 7.36, 16.54], [5.48, 11.54, 16.63], [10.95, 12.27, 17.5], [10.95, 6.13, 17.5], [7.3, 0.43, 17.5], [3.65, 6.58, 17.5], [3.65, 0.43, 17.5], [7.3, 6.58, 17.5], [10.95, 3.69, 17.5], [10.95, 9.84, 17.5], [7.3, 2.97, 17.5], [3.65, 9.12, 17.5], [3.65, 2.97, 17.5], [7.3, 9.12, 17.5], [5.48, 5.39, 18.37], [9.28, 1.22, 18.47], [1.67, 1.22, 18.47], [5.48, 3.31, 18.56], [9.13, 3.31, 18.56], [1.83, 3.31, 18.56], [8.97, 5.39, 18.65], [1.98, 5.39, 18.65], [5.48, 1.22, 18.73], [10.95, 7.36, 19.43], [7.46, 11.54, 19.52], [3.49, 11.54, 19.52], [7.3, 9.46, 19.61], [3.65, 9.46, 19.61], [10.95, 9.46, 19.61], [7.15, 7.36, 19.7], [3.8, 7.36, 19.7], [10.93, 11.54, 19.77], [5.46, 12.24, 20.65], [5.48, 6.13, 20.68], [1.82, 0.41, 20.64], [9.13, 6.61, 20.65], [9.1, 0.42, 20.65], [1.83, 6.63, 20.64], [5.49, 3.72, 20.65], [5.48, 9.81, 20.71], [1.83, 2.96, 20.67], [9.13, 9.15, 20.68], [9.09, 2.95, 20.65], [1.83, 9.14, 20.65], [10.94, 5.35, 21.49], [3.81, 1.23, 21.57], [7.12, 1.2, 21.64], [10.94, 3.26, 21.65], [3.67, 3.35, 21.72], [7.27, 3.31, 21.7], [3.5, 5.43, 21.76], [7.51, 5.38, 21.9], [10.91, 1.16, 21.85], [5.51, 7.21, 22.69], [2.03, 11.54, 22.61], [8.88, 11.65, 22.75], [1.82, 9.47, 22.85], [9.16, 9.51, 22.82], [5.45, 9.43, 22.85], [1.59, 7.38, 22.78], [9.32, 7.35, 22.85], [5.49, 11.58, 22.99], [0.05, 12.26, 23.75], [0.04, 6.02, 23.67], [7.24, 0.39, 23.77], [3.55, 6.63, 23.76], [3.61, 0.51, 23.7], [7.4, 6.77, 23.79], [10.81, 3.61, 23.72], [-0.01, 9.97, 23.74], [7.19, 2.86, 23.78], [3.65, 9.01, 23.74], [3.9, 2.95, 23.75], [7.32, 9.05, 23.64], [4.93, 5.35, 25.34], [9.37, 1.19, 25.07], [1.65, 1.31, 24.35], [5.51, 3.3, 25.14], [9.05, 3.27, 24.73], [1.87, 3.27, 24.74], [9.14, 5.39, 25.06], [1.95, 5.26, 24.44], [5.06, 1.2, 25.48], [6.0, 11.46, 48.63], [10.17, 1.21, 49.17], [9.13, 1.21, 47.02], [7.88, 11.46, 47.0], [6.38, 11.46, 44.95], [10.37, 1.21, 44.97], [9.13, 1.21, 42.95], [7.89, 11.45, 42.95], [6.39, 11.46, 40.93], [10.39, 1.22, 40.93], [9.13, 1.21, 38.91], [7.89, 11.45, 38.92], [6.39, 11.46, 36.9], [10.39, 1.22, 36.9], [9.13, 1.21, 34.88], [7.89, 11.45, 34.88], [6.39, 11.46, 32.86], [10.39, 1.22, 32.86], [9.18, 1.19, 30.82], [7.93, 11.44, 30.84], [6.43, 11.42, 28.82], [10.36, 1.21, 28.72], [8.83, 1.04, 26.9], [7.62, 11.34, 26.58], [0.52, 11.46, 48.63], [4.69, 1.21, 49.17], [3.65, 1.21, 47.02], [2.4, 11.46, 47.0], [0.9, 11.46, 44.95], [4.9, 1.21, 44.97], [3.66, 1.21, 42.95], [2.42, 11.45, 42.95], [0.91, 11.46, 40.93], [4.92, 1.22, 40.93], [3.66, 1.21, 38.91], [2.42, 11.45, 38.92], [0.91, 11.46, 36.9], [4.92, 1.22, 36.9], [3.66, 1.21, 34.88], [2.42, 11.45, 34.88], [0.91, 11.46, 32.86], [4.92, 1.22, 32.86], [3.59, 1.19, 30.9], [2.33, 11.47, 30.78], [0.99, 11.51, 28.59], [4.98, 1.15, 29.01], [3.87, 1.05, 26.95], [2.44, 11.45, 26.48], [6.0, 3.26, 48.63], [10.17, 5.31, 49.17], [9.13, 5.31, 47.02], [7.88, 3.26, 47.0], [6.38, 3.26, 44.95], [10.37, 5.31, 44.97], [9.13, 5.31, 42.95], [7.89, 3.26, 42.95], [6.39, 3.27, 40.93], [10.39, 5.32, 40.93], [9.13, 5.31, 38.91], [7.89, 3.26, 38.92], [6.39, 3.27, 36.9], [10.39, 5.32, 36.9], [9.13, 5.31, 34.88], [7.89, 3.26, 34.88], [6.39, 3.27, 32.86], [10.39, 5.32, 32.86], [9.18, 5.34, 30.81], [7.97, 3.27, 30.89], [6.29, 3.28, 29.06], [10.34, 5.32, 28.7], [8.73, 5.5, 26.93], [7.57, 3.28, 26.89], [0.52, 3.26, 48.63], [4.69, 5.31, 49.17], [3.65, 5.31, 47.02], [2.4, 3.26, 47.0], [0.9, 3.26, 44.95], [4.9, 5.31, 44.97], [3.66, 5.31, 42.95], [2.42, 3.26, 42.95], [0.91, 3.27, 40.93], [4.92, 5.32, 40.93], [3.66, 5.31, 38.91], [2.42, 3.26, 38.92], [0.91, 3.27, 36.9], [4.92, 5.32, 36.9], [3.66, 5.31, 34.88], [2.42, 3.26, 34.88], [0.91, 3.27, 32.86], [4.92, 5.32, 32.86], [3.6, 5.34, 30.88], [2.37, 3.27, 30.83], [0.91, 3.27, 28.74], [4.93, 5.38, 28.95], [3.79, 5.46, 26.87], [2.76, 3.24, 27.04], [6.0, 7.36, 48.63], [10.17, 9.41, 49.17], [9.13, 9.41, 47.02], [7.88, 7.36, 47.0], [6.38, 7.36, 44.95], [10.37, 9.41, 44.97], [9.13, 9.41, 42.95], [7.89, 7.35, 42.95], [6.39, 7.36, 40.93], [10.39, 9.42, 40.93], [9.13, 9.41, 38.91], [7.89, 7.35, 38.92], [6.39, 7.36, 36.9], [10.39, 9.42, 36.9], [9.13, 9.41, 34.88], [7.89, 7.35, 34.88], [6.39, 7.36, 32.86], [10.39, 9.42, 32.86], [9.19, 9.42, 30.85], [7.94, 7.39, 30.85], [6.36, 7.41, 28.9], [10.46, 9.43, 28.82], [8.76, 9.43, 27.23], [7.57, 7.52, 26.69], [0.52, 7.36, 48.63], [4.69, 9.41, 49.17], [3.65, 9.41, 47.02], [2.4, 7.36, 47.0], [0.9, 7.36, 44.95], [4.9, 9.41, 44.97], [3.66, 9.41, 42.95], [2.42, 7.35, 42.95], [0.91, 7.36, 40.93], [4.92, 9.42, 40.93], [3.66, 9.41, 38.91], [2.42, 7.35, 38.92], [0.91, 7.36, 36.9], [4.92, 9.42, 36.9], [3.66, 9.41, 34.88], [2.42, 7.35, 34.88], [0.91, 7.36, 32.86], [4.92, 9.42, 32.86], [3.58, 9.43, 30.9], [2.34, 7.37, 30.79], [0.96, 7.32, 28.63], [4.88, 9.44, 28.95], [3.37, 9.42, 27.17], [2.39, 7.41, 26.54]], "largest_force_eV_per_A": 0.061}, "run_times": ["structure search with the learned potential PET-MAD and D3 (324 atoms): 1,086 s on 16 vCPUs (AMD EPYC).", "r²SCAN+rVV10 potentials and edges of a bulk crystal in our DFT code (30 atoms): 11 s on 16 vCPUs (AMD EPYC).", "HSE06 band edges of a bulk crystal in our DFT code (30 atoms): 59 s on 60 vCPUs (AMD EPYC).", "r²SCAN+rVV10 potentials and edges of a bulk crystal in our DFT code (4 atoms): 5 s on 16 vCPUs (AMD EPYC).", "HSE06 band edges of a bulk crystal in our DFT code (4 atoms): 8 s on 16 vCPUs (AMD EPYC).", "r²SCAN+rVV10 relaxation of a slab in our DFT code, 4 runs (324 atoms): 4,012 to 7,645 s each on 60 vCPUs (Intel Xeon).", "r²SCAN+rVV10 single point of a slab in our DFT code, 2 runs (324 atoms): 706 to 1,531 s each on 60 vCPUs (AMD EPYC, Intel Xeon).", "r²SCAN+rVV10 relaxation of a slab in our DFT code (180 atoms): 3,594 s on 16 vCPUs (Intel Xeon).", "r²SCAN+rVV10 single point of a slab in our DFT code (180 atoms): 942 s on 16 vCPUs (Intel Xeon).", "r²SCAN+rVV10 relaxation of a slab in our DFT code, 2 runs (144 atoms): 331 to 476 s each on 16 vCPUs (Intel Xeon).", "r²SCAN+rVV10 single point of a slab in our DFT code, 2 runs (144 atoms): 109 to 138 s each on 16 vCPUs (Intel Xeon)."]}